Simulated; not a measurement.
{"series": "Adsorption of H2O2 on β-Ga₂O₃(010)", "what_changes": "how the surface is ended", "about": "These values are gathered from the members' own records, and the series may have further members that aren't given here. A pair of members is compared in the methods that have both. The methods disagree on it if two put it in opposite orders, each by more than any stated margin, and it's otherwise too close to tell if one is within that margin. Signs are counted likewise. A percentage is null where the mean size is within the margin. Agreement between methods doesn't show that they're right.", "quantities": [{"quantity": "adsorption energy, in eV", "methods_and_checks": ["Plane-wave PAW DFT, with one adsorbate in a periodic slab's cell. A learned potential proposed the poses, r²SCAN+rVV10 relaxed the best, and the other functionals took its lowest structure, which they relaxed again on metals and left as it was elsewhere, so another form may be lower in them. Each value is for the lowest structure found in which the adsorbate stays whole, counted from the clean slab and the free adsorbate, and is negative for binding. A member that reacted in every start, or in effect in its lowest structure, is missing. Reactions weren't searched for and no barrier was calculated, so a member with no remark on a lower product may be only metastable too. Members can also differ in their cell, as each one's coverage shows, and unlike surfaces in their slab's thickness and in how fully they're ended."], "members": [{"member": "bare β-Ga₂O₃(010)", "note": "0.7 per nm²; O bonded to the surface's Ga at 2.07 Å, hydrogen-bonded; counted from a metastable form of the clean slab; the search also met a lower product of a reaction, at -3.40 eV in r²SCAN+rVV10", "r²SCAN+rVV10": -2.41, "rev-vdW-DF2": -2.13, "RPBE-D3": -1.84, "HSE06-D3": -2.15, "ωB97M-V": -2.27}, {"member": "fluorinated β-Ga₂O₃(010), with 2.9 terminal F and 8.7 bridging F per nm²", "note": "0.7 per nm²; O bonded to the surface's Ga at 1.93 Å, hydrogen-bonded, with 1 Ga–F bond of the slab opened; counted from a metastable form of the clean slab; its class is unchecked against measurements", "r²SCAN+rVV10": -1.61, "rev-vdW-DF2": -1.37, "RPBE-D3": -1.08, "HSE06-D3": -1.41, "ωB97M-V": -1.46}, {"member": "hydroxylated β-Ga₂O₃(010), with 5.8 terminal OH and 5.8 bridging OH per nm²", "note": "0.7 per nm²; O bonded to the surface's Ga at 2.25 Å, hydrogen-bonded; counted from a metastable form of the clean slab; its class is unchecked against measurements", "r²SCAN+rVV10": -1.23, "rev-vdW-DF2": -1.0, "RPBE-D3": -0.89, "HSE06-D3": -0.98, "ωB97M-V": -1.11}], "agreement": {"margin": 0.05, "all methods": {"on_each_member's_sign": {"agree": 3, "disagree": 0}, "on_each_pair's_order": {"agree": 3, "disagree": 0}}, "rev-vdW-DF2 against r²SCAN+rVV10": {"on_each_member's_sign": {"agree": 3, "disagree": 0}, "on_each_pair's_order": {"agree": 3, "disagree": 0}, "mean_difference": 0.25, "mean_absolute_difference_as_percent_of_the_mean_size": 14.3, "mean_absolute_difference_in_changes_between_members_as_percent_of_their_mean_size": 4.2}, "RPBE-D3 against r²SCAN+rVV10": {"on_each_member's_sign": {"agree": 3, "disagree": 0}, "on_each_pair's_order": {"agree": 3, "disagree": 0}, "mean_difference": 0.48, "mean_absolute_difference_as_percent_of_the_mean_size": 27.4, "mean_absolute_difference_in_changes_between_members_as_percent_of_their_mean_size": 19.5}, "HSE06-D3 against r²SCAN+rVV10": {"on_each_member's_sign": {"agree": 3, "disagree": 0}, "on_each_pair's_order": {"agree": 3, "disagree": 0}, "mean_difference": 0.237, "mean_absolute_difference_as_percent_of_the_mean_size": 13.5, "mean_absolute_difference_in_changes_between_members_as_percent_of_their_mean_size": 5.1}, "ωB97M-V against r²SCAN+rVV10": {"on_each_member's_sign": {"agree": 3, "disagree": 0}, "on_each_pair's_order": {"agree": 3, "disagree": 0}, "mean_difference": 0.137, "mean_absolute_difference_as_percent_of_the_mean_size": 7.8, "mean_absolute_difference_in_changes_between_members_as_percent_of_their_mean_size": 2.5}}}]}